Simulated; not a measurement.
{"material": "Cmcm LaRh(010) on P-4m2 Si₃Ge(112) [diamond structure (110)]", "family": "metals on semiconductors and insulators", "design": {"substrate": "Si3Ge", "film": "LaRh", "fit": 1}, "method": "One abrupt interface between two stoichiometric slabs in vacuum, at 0 K, with the film strained to the substrate. Indices are on the axes of each space group's standard setting. Each crystal was relaxed beforehand in r²SCAN+rVV10 in VASP. The learned potential PET-MAD ranked its faces and endings, and with D3 chose the arrangement, and but for magnetic metals and some other magnets set the film's thinning and inner displacements and each slab's far face, which DFT holds as they are. r²SCAN+rVV10 in our DFT code (PAW, 480 eV, dipole correction) relaxed up to 6 Å on each side of the interface, and the same atoms of each slab alone, for up to three pairs of endings. The values are those of the pair with the highest work of separation less the cost of its two cuts, which is the potential's less what the bare slabs gain in DFT. Band edges are those of the unstrained bulk crystals in HSE06, plus any spin–orbit shift from r²SCAN in VASP, lined up by the atoms' potentials in each slab's middle, and followed to the interface along any field there.", "check_against_measurements": {"summary": "The barriers were compared with published measurements on 249 pairs, whatever face was measured and with a pair's two barriers related by its measured gap, and were 0.45 eV off for electrons and 0.53 for holes (root mean square), with the largest misses on wide gaps. Their differences between two substrates under one metal beat predicting none, though for electrons only narrowly without the gaps of over 5 eV, but those between two metals on one substrate didn't: they were 0.44 eV off against 0.38, though 70% of those measured at 0.2 eV or more had the right sign. The works were compared with those of 62 pairs, mostly from liquid drops on ceramics or glass and then raised by 28% (the median by which the solid metals' calculated surface energies exceed their liquids' measured surface tensions), and were 0.76 J/m² too high on average, most of all on nitrides, SiC and diamond, and their differences were worse than predicting none (1.04 against 0.54 J/m²). The dipole is unchecked. Where two metals' barriers were calculated to differ by 0.65 eV or more, the measured difference was typically a third of that, so a ranking of metals is the calculation's, and may not hold in real contacts. The 25 electron barriers that were calculated at 0.6 eV or less, with 1.5 eV or more for holes, were 0.5 eV too low on average. About a fifth of the library was added after this comparison: most of its magnets, ordered alloys and semimetals, every crystal of over 24 atoms, and those with Pr, Nd or a noble gas. Eleven electron barriers with those metals, seven of them Cr's, were then 0.77 eV off, or 0.43 without Cr on BN, which was 2.2 eV too low. Three more were stopped unfinished.", "properties": {"electron barrier": {"bar": "missed, with an error in a change of substrate of 0.63 eV, against a bar of 0.40 and 1.31 for predicting no change", "least_change_taken_as_resolved": "0.65 eV"}, "hole barrier": {"bar": "missed, with an error in a change of substrate of 0.80 eV, against a bar of 0.40 and 1.71 for predicting no change", "least_change_taken_as_resolved": "0.8 eV"}}, "failed": {"a barrier's change between two metals on one substrate": "an error of 0.44 eV, against a bar of 0.40 and 0.38 for predicting no change", "work of separation": "an error in a change of 1.04 J/m², against a bar of 0.45 and 0.54 for predicting no change"}}, "known_limit": "Against measurements of liquid metals on crystals with a gap, this method's works of separation did worse than predicting no change. They are those of ideal, clean faces, and can be many times the measured ones, above all on diamond, SiC and nitrides.", "warnings": ["Si₃Ge is a small ordered cell, which stands for a crystal whose mixed atoms are usually disordered. Its gap and band edges may differ from a random one's by a few tenths of an eV.", "Nothing tests how far the two crystals would react in time, or whether this interface could be grown. Other faces, endings or oxygen contents can give very different values."], "caution": "Some of these results are doubtful; see the notes after them.", "substrate": {"formula": "Si3Ge", "space_group": "P-4m2", "lattice_lengths_A": [3.868, 3.868, 5.496], "face": "(112)", "cells_in_the_ending": 1, "outer_planes_before_relaxing": "Si₃Ge, Si₃Ge at 2.0 Å", "on_the_relaxed_bare_face": "each element's outermost atom lies at a depth of 0.0 Å for Ge and 0.3 Å for Si", "hse06_gap_eV": 0.82, "r2scan_rvv10_gap_without_spin_orbit_coupling_eV": 0.47, "spin_orbit_coupling_included": true, "bare_ionisation_energy_eV": 5.25, "bare_electron_affinity_eV": 4.43}, "film": {"formula": "LaRh", "space_group": "Cmcm", "lattice_lengths_A": [3.966, 11.513, 4.098], "face": "(010)", "cells_in_the_ending": 1, "outer_planes_before_relaxing": "La, Rh at 0.6 Å, Rh at 2.6 Å", "on_the_relaxed_bare_face": "each element's outermost atom lies at a depth of 0.0 Å for La and 0.6 Å for Rh", "note": "The lattice lengths are the unstrained crystal's, and the bare levels the strained film's.", "bare_work_function_eV": 2.8}, "fit": "8 cells of LaRh(010) on 3 of Si₃Ge(112), with [100] along [11-1], in 127.3 Å² and 220 atoms; the film is strained by +0.1% and −2.2% in the plane and +1.8% along its normal", "values": {"electron_barrier_eV": 0.45, "hole_barrier_eV": 0.37, "work_of_separation_J_per_m2": 2.03, "shortest_distance_across_A": 2.29, "interface_dipole_eV": -2.08}, "standard_errors": {}, "definitions": {"electron_barrier_eV": "The substrate's conduction edge less the Fermi level.", "hole_barrier_eV": "The Fermi level less the substrate's valence edge.", "work_of_separation_J_per_m2": "The energy to part the interface into two relaxed slabs, with the film still strained.", "shortest_distance_across_A": "The shortest distance between an atom of the substrate and one of the film.", "interface_dipole_eV": "How far joining raises the film's levels against the substrate's, from where a common vacuum level puts them."}, "search": ["the learned potential PET-MAD, with D3's dispersion, relaxed 32 placings, and has a work of separation of 2.22 J/m² for this one", "Si₃Ge ends, before relaxing and in one cell of its face, in Si₃Ge, Si₃Ge at 2.0 Å", "LaRh ends, before relaxing and in one cell of its face, in La, Rh at 0.6 Å, Rh at 2.6 Å", "Si₃Ge's indices are on its ordered cell's axes, and its (112) is the (110) face of its parent diamond structure", "the far face of Si₃Ge, away from the interface, is capped with hydrogen, which the count of atoms includes"], "other_endings": [], "bonding": "shortest distance across 2.29 Å (Rh–Si, the film's atom first); contacts within 1.17 times their covalent radii and 0.7 Å of both atoms' shortest: Rh–Si 5.5 per nm² at 2.29–2.58 Å, Rh–Ge 0.8 per nm² at 2.61 Å, La–Ge 3.1 per nm² at 2.83–3.49 Å, La–Si 6.3 per nm² at 2.84–3.46 Å", "structure": {"cell_A": [[0.0, 7.754, 0.0], [-16.411, 0.0, 0.0], [0.0, 0.0, 48.0]], "symbols": "Si Ge Si Si Si Ge Si Si Si Ge Si Si Si Ge Si Si Si Ge Si Si Si Ge Si Si Si Ge Si Si Si Ge Si Si Si Ge Si Si Si Ge Si Si Si Ge Si Si Si Ge Si Si H H H H Si Ge Si Si Si Ge Si Si Si Ge Si Si Si Ge Si Si Si Ge Si Si Si Ge Si Si Si Ge Si Si Si Ge Si Si Si Ge Si Si Si Ge Si Si Si Ge Si Si Si Ge Si Si H H H H Si Ge Si Si Si Ge Si Si Si Ge Si Si Si Ge Si Si Si Ge Si Si Si Ge Si Si Si Ge Si Si Si Ge Si Si Si Ge Si Si Si Ge Si Si Si Ge Si Si Si Ge Si Si H H H H La Rh Rh La La Rh Rh La La Rh Rh La La Rh Rh La La Rh Rh La La Rh Rh La La Rh Rh La La Rh Rh La La Rh Rh La La Rh Rh La La Rh Rh La La Rh Rh La La Rh Rh La La Rh Rh La La Rh Rh La La Rh Rh La", "substrate_atoms": 156, "positions_from_the_learned_potential_A": [[-9.53, 3.8, 8.4], [-8.22, 5.78, 8.42], [-8.22, 1.87, 8.44], [-9.59, 7.72, 8.44], [-6.83, 1.85, 10.32], [-10.94, 3.82, 10.33], [-10.94, 7.69, 10.35], [-6.84, 5.77, 10.36], [-9.57, 7.66, 12.26], [-8.21, 1.87, 12.28], [-8.2, 5.75, 12.28], [-9.57, 3.84, 12.3], [-6.84, 5.72, 14.19], [-10.94, 7.68, 14.21], [-10.94, 3.8, 14.21], [-6.84, 1.89, 14.23], [-9.57, 3.79, 16.13], [-8.21, 5.75, 16.15], [-8.21, 1.88, 16.15], [-9.57, 7.71, 16.17], [-6.84, 1.86, 18.07], [-10.94, 3.82, 18.09], [-10.94, 7.7, 18.09], [-6.84, 5.78, 18.11], [-9.57, 7.69, 20.01], [-8.21, 1.89, 20.03], [-8.21, 5.77, 20.03], [-9.57, 3.85, 20.05], [-6.84, 5.76, 21.95], [-10.94, 7.72, 21.97], [-10.94, 3.84, 21.97], [-6.84, 1.92, 21.99], [-9.57, 3.83, 23.89], [-8.21, 5.79, 23.91], [-8.21, 1.91, 23.91], [-9.57, 7.75, 23.93], [-6.9, 1.93, 25.87], [-10.93, 3.85, 25.8], [-10.95, 7.73, 25.78], [-6.88, 5.85, 25.93], [-9.59, 0.08, 27.68], [-8.24, 2.02, 27.91], [-8.25, 5.9, 27.9], [-9.62, 4.0, 27.79], [-7.03, 5.9, 29.95], [-11.6, 0.34, 28.94], [-11.61, 4.18, 29.0], [-6.98, 2.03, 29.97], [-10.41, 3.8, 7.2], [-7.32, 5.8, 7.18], [-7.36, 1.84, 7.21], [-10.46, 7.72, 7.22], [-4.06, 3.8, 8.4], [-2.75, 5.78, 8.42], [-2.75, 1.87, 8.44], [-4.12, 7.72, 8.44], [-1.36, 1.85, 10.32], [-5.46, 3.82, 10.33], [-5.47, 7.69, 10.35], [-1.37, 5.77, 10.36], [-4.1, 7.66, 12.26], [-2.74, 1.87, 12.28], [-2.73, 5.75, 12.28], [-4.1, 3.84, 12.3], [-1.37, 5.72, 14.19], [-5.47, 7.68, 14.21], [-5.47, 3.8, 14.21], [-1.37, 1.89, 14.23], [-4.1, 3.79, 16.13], [-2.74, 5.75, 16.15], [-2.74, 1.88, 16.15], [-4.1, 7.71, 16.17], [-1.37, 1.86, 18.07], [-5.47, 3.82, 18.09], [-5.47, 7.7, 18.09], [-1.37, 5.78, 18.11], [-4.1, 7.69, 20.01], [-2.74, 1.89, 20.03], [-2.74, 5.77, 20.03], [-4.1, 3.85, 20.05], [-1.37, 5.76, 21.95], [-5.47, 7.72, 21.97], [-5.47, 3.84, 21.97], [-1.37, 1.92, 21.99], [-4.1, 3.83, 23.89], [-2.74, 5.79, 23.91], [-2.74, 1.91, 23.91], [-4.1, 7.75, 23.93], [-1.37, 1.86, 25.86], [-5.51, 3.86, 25.82], [-5.51, 0.02, 25.82], [-1.36, 5.76, 25.85], [-4.16, 7.74, 27.72], [-2.72, 1.92, 27.86], [-2.86, 5.79, 27.64], [-4.18, 3.86, 27.79], [-1.57, 5.6, 29.53], [-5.42, 0.04, 29.7], [-5.54, 3.96, 29.67], [-1.13, 1.77, 29.72], [-4.94, 3.8, 7.2], [-1.85, 5.8, 7.18], [-1.89, 1.84, 7.21], [-4.99, 7.72, 7.22], [-15.0, 3.8, 8.4], [-13.69, 5.78, 8.42], [-13.69, 1.87, 8.44], [-15.06, 7.72, 8.44], [-12.3, 1.85, 10.32], [-16.41, 3.82, 10.33], [-0.0, 7.69, 10.35], [-12.31, 5.77, 10.36], [-15.04, 7.66, 12.26], [-13.68, 1.87, 12.28], [-13.67, 5.75, 12.28], [-15.05, 3.84, 12.3], [-12.31, 5.72, 14.19], [0.0, 7.68, 14.21], [0.0, 3.8, 14.21], [-12.31, 1.89, 14.23], [-15.04, 3.79, 16.13], [-13.68, 5.75, 16.15], [-13.68, 1.88, 16.15], [-15.04, 7.71, 16.17], [-12.31, 1.86, 18.07], [0.0, 3.82, 18.09], [0.0, 7.7, 18.09], [-12.31, 5.78, 18.11], [-15.04, 7.69, 20.01], [-13.68, 1.89, 20.03], [-13.68, 5.77, 20.03], [-15.04, 3.85, 20.05], [-12.31, 5.76, 21.95], [0.0, 7.72, 21.97], [0.0, 3.84, 21.97], [-12.31, 1.92, 21.99], [-15.04, 3.83, 23.89], [-13.68, 5.79, 23.91], [-13.68, 1.91, 23.91], [-15.04, 7.75, 23.93], [-12.31, 1.88, 25.81], [-16.36, 3.8, 25.91], [-16.4, 7.68, 25.85], [-12.3, 5.8, 25.88], [-14.98, 7.43, 27.72], [-13.61, 1.65, 27.85], [-13.49, 5.54, 27.93], [-14.97, 3.71, 27.92], [-12.29, 6.14, 30.11], [-0.03, 7.38, 29.56], [-0.01, 3.86, 29.76], [-12.26, 2.27, 30.19], [-15.88, 3.8, 7.2], [-12.79, 5.8, 7.18], [-12.83, 1.84, 7.21], [-15.93, 7.72, 7.22], [-0.07, 5.96, 40.82], [-14.44, 0.14, 40.24], [-0.07, 4.04, 38.21], [-14.43, 5.98, 37.68], [-0.01, 4.1, 34.9], [-14.36, 6.06, 34.39], [-0.13, 5.72, 31.55], [-14.48, 0.4, 31.82], [-12.38, 5.96, 40.82], [-10.34, 0.14, 40.24], [-12.38, 4.04, 38.21], [-10.33, 5.98, 37.68], [-12.35, 4.11, 35.0], [-10.24, 6.02, 34.42], [-12.21, 6.2, 32.44], [-10.1, 0.26, 31.68], [-8.27, 5.96, 40.82], [-6.23, 0.14, 40.24], [-8.28, 4.04, 38.21], [-6.23, 5.98, 37.68], [-8.42, 4.05, 35.16], [-6.51, 5.97, 34.8], [-8.19, 5.99, 32.18], [-6.18, 0.14, 32.44], [-4.17, 5.96, 40.82], [-2.13, 0.14, 40.24], [-4.18, 4.04, 38.21], [-2.12, 5.98, 37.68], [-4.08, 3.98, 35.32], [-1.56, 5.92, 33.98], [-4.13, 5.88, 33.42], [-2.44, 7.74, 31.8], [-0.07, 2.09, 40.82], [-14.44, 4.02, 40.24], [-0.07, 0.16, 38.21], [-14.43, 2.1, 37.68], [-0.03, 0.07, 35.01], [-14.77, 2.13, 34.09], [-0.22, 2.56, 31.79], [-14.2, 4.26, 31.85], [-12.38, 2.09, 40.82], [-10.34, 4.02, 40.24], [-12.38, 0.16, 38.21], [-10.33, 2.1, 37.68], [-12.37, 0.22, 34.99], [-10.25, 2.17, 34.39], [-12.3, 2.19, 32.52], [-10.08, 4.14, 31.68], [-8.27, 2.09, 40.82], [-6.23, 4.02, 40.24], [-8.28, 0.16, 38.21], [-6.23, 2.1, 37.68], [-8.42, 0.2, 35.15], [-6.43, 2.09, 34.8], [-8.18, 2.08, 32.19], [-6.23, 4.02, 32.44], [-4.17, 2.09, 40.82], [-2.13, 4.02, 40.24], [-4.18, 0.16, 38.21], [-2.12, 2.1, 37.68], [-4.09, 0.09, 35.35], [-1.47, 2.01, 34.15], [-4.01, 1.97, 33.43], [-2.73, 3.85, 31.74]], "relaxed_positions_A": [[-9.53, 3.8, 8.4], [-8.22, 5.78, 8.42], [-8.22, 1.87, 8.44], [-9.59, 7.72, 8.44], [-6.83, 1.85, 10.32], [-10.94, 3.82, 10.33], [-10.94, 7.69, 10.35], [-6.84, 5.77, 10.36], [-9.57, 7.66, 12.26], [-8.21, 1.87, 12.28], [-8.2, 5.75, 12.28], [-9.57, 3.84, 12.3], [-6.84, 5.72, 14.19], [-10.94, 7.68, 14.21], [-10.94, 3.8, 14.21], [-6.84, 1.89, 14.23], [-9.57, 3.79, 16.13], [-8.21, 5.75, 16.15], [-8.21, 1.88, 16.15], [-9.57, 7.71, 16.17], [-6.84, 1.86, 18.07], [-10.94, 3.82, 18.09], [-10.94, 7.7, 18.09], [-6.84, 5.78, 18.11], [-9.57, 7.69, 20.01], [-8.21, 1.89, 20.03], [-8.21, 5.77, 20.03], [-9.57, 3.85, 20.05], [-6.84, 5.76, 21.95], [-10.94, 7.72, 21.97], [-10.94, 3.84, 21.97], [-6.84, 1.92, 21.99], [-9.57, 3.83, 23.89], [-8.21, 5.79, 23.91], [-8.21, 1.91, 23.91], [-9.57, 7.75, 23.93], [-6.91, 1.92, 25.9], [-10.91, 3.83, 25.8], [-10.93, 7.71, 25.79], [-6.91, 5.84, 25.95], [-9.66, 0.1, 27.75], [-8.25, 2.03, 27.97], [-8.27, 5.93, 27.97], [-9.63, 4.0, 27.8], [-7.02, 5.93, 30.0], [-11.69, 0.5, 29.06], [-11.63, 4.31, 29.06], [-6.98, 2.07, 30.02], [-10.41, 3.8, 7.2], [-7.32, 5.8, 7.18], [-7.36, 1.84, 7.21], [-10.46, 7.72, 7.22], [-4.06, 3.8, 8.4], [-2.75, 5.78, 8.42], [-2.75, 1.87, 8.44], [-4.12, 7.72, 8.44], [-1.36, 1.85, 10.32], [-5.46, 3.82, 10.33], [-5.47, 7.69, 10.35], [-1.37, 5.77, 10.36], [-4.1, 7.66, 12.26], [-2.74, 1.87, 12.28], [-2.73, 5.75, 12.28], [-4.1, 3.84, 12.3], [-1.37, 5.72, 14.19], [-5.47, 7.68, 14.21], [-5.47, 3.8, 14.21], [-1.37, 1.89, 14.23], [-4.1, 3.79, 16.13], [-2.74, 5.75, 16.15], [-2.74, 1.88, 16.15], [-4.1, 7.71, 16.17], [-1.37, 1.86, 18.07], [-5.47, 3.82, 18.09], [-5.47, 7.7, 18.09], [-1.37, 5.78, 18.11], [-4.1, 7.69, 20.01], [-2.74, 1.89, 20.03], [-2.74, 5.77, 20.03], [-4.1, 3.85, 20.05], [-1.37, 5.76, 21.95], [-5.47, 7.72, 21.97], [-5.47, 3.84, 21.97], [-1.37, 1.92, 21.99], [-4.1, 3.83, 23.89], [-2.74, 5.79, 23.91], [-2.74, 1.91, 23.91], [-4.1, 7.75, 23.93], [-1.38, 1.84, 25.88], [-5.52, 3.87, 25.83], [-5.52, -0.01, 25.83], [-1.38, 5.73, 25.9], [-4.19, 7.69, 27.75], [-2.81, 1.88, 27.85], [-2.82, 5.76, 27.8], [-4.19, 3.86, 27.81], [-1.26, 5.54, 29.58], [-5.41, 0.06, 29.75], [-5.52, 3.98, 29.71], [-1.1, 1.67, 29.57], [-4.94, 3.8, 7.2], [-1.85, 5.8, 7.18], [-1.89, 1.84, 7.21], [-4.99, 7.72, 7.22], [-15.0, 3.8, 8.4], [-13.69, 5.78, 8.42], [-13.69, 1.87, 8.44], [-15.06, 7.72, 8.44], [-12.3, 1.85, 10.32], [-16.41, 3.82, 10.33], [-0.0, 7.69, 10.35], [-12.31, 5.77, 10.36], [-15.04, 7.66, 12.26], [-13.68, 1.87, 12.28], [-13.67, 5.75, 12.28], [-15.05, 3.84, 12.3], [-12.31, 5.72, 14.19], [0.0, 7.68, 14.21], [0.0, 3.8, 14.21], [-12.31, 1.89, 14.23], [-15.04, 3.79, 16.13], [-13.68, 5.75, 16.15], [-13.68, 1.88, 16.15], [-15.04, 7.71, 16.17], [-12.31, 1.86, 18.07], [0.0, 3.82, 18.09], [0.0, 7.7, 18.09], [-12.31, 5.78, 18.11], [-15.04, 7.69, 20.01], [-13.68, 1.89, 20.03], [-13.68, 5.77, 20.03], [-15.04, 3.85, 20.05], [-12.31, 5.76, 21.95], [0.0, 7.72, 21.97], [0.0, 3.84, 21.97], [-12.31, 1.92, 21.99], [-15.04, 3.83, 23.89], [-13.68, 5.79, 23.91], [-13.68, 1.91, 23.91], [-15.04, 7.75, 23.93], [-12.27, 1.86, 25.76], [-16.38, 3.77, 25.9], [-16.42, 7.64, 25.86], [-12.27, 5.76, 25.83], [-14.94, 7.37, 27.68], [-13.58, 1.56, 27.72], [-13.46, 5.47, 27.85], [-14.9, 3.61, 27.83], [-12.19, 6.24, 30.29], [0.15, 7.39, 29.64], [0.06, 3.61, 29.65], [-12.08, 2.45, 30.43], [-15.88, 3.8, 7.2], [-12.79, 5.8, 7.18], [-12.83, 1.84, 7.21], [-15.93, 7.72, 7.22], [-0.01, 6.04, 41.02], [-14.38, 0.22, 40.44], [-0.01, 4.12, 38.41], [-14.37, 6.06, 37.88], [-0.01, 4.18, 35.05], [-14.31, 6.16, 34.43], [-0.27, 6.1, 31.87], [-14.32, 0.49, 31.83], [-12.31, 6.04, 41.02], [-10.27, 0.22, 40.44], [-12.32, 4.12, 38.41], [-10.27, 6.06, 37.88], [-12.29, 4.21, 35.11], [-10.18, 6.12, 34.47], [-12.19, 6.25, 32.61], [-10.02, 0.36, 31.74], [-8.21, 6.04, 41.02], [-6.17, 0.22, 40.44], [-8.22, 4.12, 38.41], [-6.16, 6.06, 37.88], [-8.32, 4.12, 35.3], [-6.36, 6.04, 34.88], [-8.15, 6.07, 32.31], [-6.11, 0.21, 32.48], [-4.11, 6.04, 41.02], [-2.07, 0.22, 40.44], [-4.11, 4.12, 38.41], [-2.06, 6.06, 37.88], [-4.03, 4.06, 35.44], [-1.7, 5.97, 34.32], [-4.08, 5.95, 33.35], [-2.53, 7.8, 31.72], [-0.01, 2.17, 41.02], [-14.38, 4.1, 40.44], [-0.01, 0.24, 38.41], [-14.37, 2.18, 37.88], [-0.0, 0.18, 35.02], [-14.75, 2.3, 34.02], [-0.26, 2.4, 31.78], [-14.38, 4.44, 31.86], [-12.31, 2.17, 41.02], [-10.27, 4.1, 40.44], [-12.32, 0.24, 38.41], [-10.27, 2.18, 37.88], [-12.3, 0.29, 35.12], [-10.19, 2.23, 34.4], [-12.31, 2.38, 32.71], [-10.01, 4.28, 31.75], [-8.21, 2.17, 41.02], [-6.17, 4.1, 40.44], [-8.22, 0.24, 38.41], [-6.16, 2.18, 37.88], [-8.32, 0.25, 35.3], [-6.3, 2.16, 34.89], [-8.14, 2.17, 32.32], [-6.15, 4.08, 32.48], [-4.11, 2.17, 41.02], [-2.07, 4.1, 40.44], [-4.11, 0.24, 38.41], [-2.06, 2.18, 37.88], [-4.02, 0.18, 35.44], [-1.52, 2.11, 34.22], [-3.98, 2.07, 33.39], [-2.68, 3.89, 31.69]], "largest_force_eV_per_A": 0.067}, "notes_on_the_results": {"warnings": ["Alone, the slab of Si₃Ge has states deep in its gap, as a face that isn't fully reconstructed does. Its bare levels, the dipole and the work may therefore be far from a real surface's, and so may the line-up where the crystals hardly bond."]}, "run_times": ["structure search with the learned potential PET-MAD and D3 (220 atoms): 690 s on 16 vCPUs (AMD EPYC).", "r²SCAN+rVV10 potentials and edges of a bulk crystal in our DFT code (4 atoms): 4 s on 16 vCPUs (AMD EPYC).", "HSE06 band edges of a bulk crystal in our DFT code (4 atoms): 7 s on 16 vCPUs (AMD EPYC).", "r²SCAN+rVV10 relaxation of a slab in our DFT code, 3 runs (64 to 220 atoms): 130 to 1,030 s each on 16 vCPUs (AMD EPYC).", "r²SCAN+rVV10 single point of a slab in our DFT code (220 atoms): 160 s on 60 vCPUs (AMD EPYC).", "r²SCAN+rVV10 single point of a slab in our DFT code (156 atoms): 150 s on 16 vCPUs (Intel Xeon).", "r²SCAN+rVV10 single point of a slab in our DFT code (64 atoms): 242 s on 16 vCPUs (AMD EPYC)."]}